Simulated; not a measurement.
{"material": "amorphous Si₅₇Mg₃₂Sc₁₁ oxide", "family": "silicate, aluminate and oxynitride glasses", "design": {"Al": 0, "Mg": 32, "Sr": 0, "La": 0, "Y": 0, "Sc": 11, "Ta": 0, "Ti": 0, "nitrogen": 0}, "nominal_atomic_percent": {"Si": 21.71, "Mg": 12.19, "Sc": 4.19, "O": 61.91}, "method": "One small cell of this glass, which a learned potential quenched from the melt. r²SCAN in the DFT code relaxed the atoms without spin, in a cell whose volume the potential had set, and HSE06 was run on the result. A gap lies between a cell's highest filled and lowest empty levels at Γ, so tail and defect states count. The formation energy is from the elements' crystals and O₂ and N₂ molecules, with no correction. The quench is many orders of magnitude faster than any real melt's, and the glass has no hydrogen or pores, so a deposited film may be denser or lighter. This composition may crystallise or unmix when it is really melted.", "check_against_measurements": "None of these values has been checked against measurements.", "atoms_in_the_cell": {"Mg": 10, "O": 50, "Sc": 4, "Si": 17}, "shows_crystalline_order": false, "formation_energy_ev_per_atom": -3.014, "r2scan_gap_ev": 4.65, "hse06_gap_ev": 5.778, "relaxation": {"converged": true, "steps": 9, "energy_change_ev": -0.118, "largest_force_left_ev_per_angstrom": 0.024}, "structure_from_the_learned_potential": {"cubic_cell_side_angstrom": 10.212, "positions_angstrom": {"Mg": [[3.909, 1.891, 9.297], [2.455, 8.248, 3.796], [5.217, 2.113, 6.158], [5.438, 9.423, 9.122], [8.962, 7.298, 5.236], [0.936, 5.883, 8.047], [3.938, 5.312, 3.706], [3.27, 7.393, 8.811], [9.1, 2.247, 6.176], [7.224, 1.992, 4.065]], "O": [[0.331, 4.342, 9.496], [3.786, 8.723, 5.158], [6.862, 2.526, 2.081], [3.595, 8.591, 1.983], [6.002, 5.05, 3.624], [4.904, 5.78, 5.78], [1.692, 9.061, 6.865], [4.777, 7.687, 10.001], [8.613, 1.354, 0.603], [0.723, 8.894, 4.437], [4.892, 3.395, 0.023], [7.309, 6.344, 5.681], [0.076, 7.366, 1.382], [8.524, 0.725, 8.132], [6.141, 8.109, 1.976], [4.442, 6.042, 1.867], [6.222, 0.374, 0.281], [8.43, 5.486, 1.59], [6.714, 9.081, 7.439], [6.53, 8.772, 4.585], [9.926, 6.086, 3.713], [5.567, 2.151, 8.13], [6.783, 3.548, 5.587], [5.408, 4.756, 8.044], [0.281, 3.234, 7.181], [9.149, 9.069, 6.332], [0.389, 1.608, 9.397], [1.036, 4.078, 4.706], [9.313, 2.392, 4.211], [3.706, 3.612, 6.188], [0.365, 6.274, 6.152], [3.643, 0.035, 9.879], [7.415, 0.136, 2.682], [4.19, 8.64, 7.599], [0.306, 3.324, 2.093], [8.397, 7.853, 3.107], [2.957, 5.776, 7.706], [2.415, 2.774, 8.419], [1.502, 9.496, 0.978], [7.496, 0.987, 5.849], [3.308, 0.996, 2.064], [1.372, 7.444, 9.331], [2.322, 6.302, 4.159], [9.621, 9.27, 9.796], [3.83, 3.56, 2.75], [7.425, 3.752, 9.604], [1.986, 2.038, 3.974], [0.478, 0.957, 6.053], [3.452, 0.842, 6.577], [4.81, 1.679, 4.224]], "Sc": [[9.076, 3.808, 0.707], [5.618, 7.914, 6.055], [2.043, 2.356, 6.261], [5.537, 4.163, 1.781]], "Si": [[7.145, 1.081, 1.329], [0.846, 3.015, 8.698], [3.257, 9.45, 6.52], [0.936, 5.705, 4.743], [9.33, 0.625, 9.536], [7.056, 8.791, 3.09], [4.141, 4.925, 7.031], [5.973, 3.5, 8.976], [4.764, 7.525, 1.378], [0.615, 8.355, 0.217], [6.438, 5.077, 5.173], [3.051, 9.944, 1.119], [0.49, 9.586, 5.852], [7.882, 10.039, 6.902], [9.221, 6.649, 2.34], [0.514, 2.907, 3.614], [3.549, 2.05, 3.297]]}}, "structure_relaxed_by_dft": {"cubic_cell_side_angstrom": 10.212, "positions_angstrom": {"Mg": [[3.93, 1.862, 9.287], [2.474, 8.268, 3.818], [5.215, 2.105, 6.156], [5.431, 9.385, 9.144], [8.978, 7.306, 5.179], [0.952, 5.974, 8.018], [3.912, 5.299, 3.734], [3.293, 7.379, 8.838], [9.144, 2.221, 6.195], [7.297, 1.983, 4.067]], "O": [[0.385, 4.482, 9.401], [3.831, 8.728, 5.174], [6.759, 2.475, 2.126], [3.552, 8.58, 1.972], [5.993, 5.035, 3.608], [4.913, 5.774, 5.785], [1.722, 8.997, 6.853], [4.799, 7.661, 10.03], [8.534, 1.338, 0.646], [0.724, 8.874, 4.449], [4.945, 3.366, 0.022], [7.322, 6.328, 5.644], [0.022, 7.441, 1.322], [8.52, 0.771, 8.117], [6.087, 8.079, 2.055], [4.373, 6.024, 1.882], [6.163, 0.34, 0.308], [8.491, 5.472, 1.53], [6.737, 9.074, 7.453], [6.586, 8.774, 4.636], [9.963, 6.115, 3.664], [5.581, 2.139, 8.117], [6.765, 3.537, 5.578], [5.407, 4.739, 8.059], [0.329, 3.247, 7.135], [9.168, 9.041, 6.353], [0.209, 1.863, 9.481], [1.068, 4.103, 4.635], [9.324, 2.418, 4.229], [3.709, 3.6, 6.214], [0.34, 6.262, 6.12], [3.618, 10.205, 9.848], [7.38, 0.113, 2.708], [4.23, 8.596, 7.608], [0.288, 3.32, 2.057], [8.374, 7.816, 3.103], [2.962, 5.788, 7.703], [2.4, 2.734, 8.444], [1.478, 9.566, 1.003], [7.536, 0.969, 5.834], [3.349, 1.011, 2.031], [1.391, 7.526, 9.329], [2.343, 6.34, 4.203], [9.663, 9.37, 9.737], [3.789, 3.538, 2.767], [7.486, 3.708, 9.544], [1.94, 1.996, 3.948], [0.512, 0.923, 6.098], [3.455, 0.805, 6.648], [4.708, 1.629, 4.288]], "Sc": [[9.146, 3.816, 0.611], [5.665, 7.883, 6.061], [2.071, 2.318, 6.29], [5.476, 4.108, 1.8]], "Si": [[7.075, 1.053, 1.36], [0.857, 3.114, 8.661], [3.281, 9.411, 6.551], [0.947, 5.718, 4.721], [9.281, 0.719, 9.551], [7.05, 8.774, 3.118], [4.147, 4.921, 7.04], [6.004, 3.473, 8.965], [4.729, 7.503, 1.406], [0.616, 8.439, 0.2], [6.436, 5.063, 5.154], [3.05, 9.946, 1.107], [0.509, 9.549, 5.875], [7.906, 10.033, 6.905], [9.232, 6.654, 2.301], [0.508, 2.92, 3.583], [3.51, 2.024, 3.308]]}}, "run_times": ["a learned potential's quench at 7 K/ps in LAMMPS, 4 melts to a run, 4 runs (399 atoms): 4,767 to 5,660 s each on 4 vCPUs (AMD EPYC).", "a learned potential's quench of 6 small cells in LAMMPS (81 atoms): 290 s on 4 vCPUs (AMD EPYC).", "r²SCAN relaxation, 6 runs (79 to 81 atoms): 33 to 104 s each on 16 vCPUs (Intel Xeon).", "r²SCAN single point, 6 runs (79 to 81 atoms): 7 to 14 s each on 16 vCPUs (Intel Xeon).", "HSE06 single point, 6 runs (79 to 81 atoms): 16 to 38 s each on 16 vCPUs (Intel Xeon)."]}